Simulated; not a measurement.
{"formula": "Sc10Ge3Si3", "space_group": "P-62m", "property": "Bader charges", "method": {"name": "r²SCAN, with Bader's analysis of the density", "program": "our DFT code", "known_error": "In our tests on over 100 crystals, our DFT code's and VASP's mean charges of an element differed by 0.01 e in the median, and by about 0.3 e at most, in perchlorates, where our DFT code's match a calculation with all the electrons."}, "notes": ["Sites are numbered by element in the order of the structure's list, and are given only where an element's atoms differ by 0.05 e or more.", "A Bader charge is not an oxidation state: in a salt it's usually smaller, and in an alloy it also counts how the atoms share the space.", "Our own script averages the atoms' charges, and gives any maximum of the density on a bond between two like atoms of a non-metal or metalloid to those atoms.", "Electrons between the atoms, as in an electride, count as an atom's unless the density has a maximum there."], "structure": {"cell": {"a": 7.91, "c": 5.869}, "sites": [["Sc", "3f", 0.2415, 0, 0], ["Sc", "3g", 0.7585, 0, 0.5], ["Sc", "4h", "1/3", "2/3", 0.2529], ["Ge", "3f", 0.606, 0, 0], ["Si", "3g", 0.3934, 0, 0.5]], "relaxed_in": "r²SCAN", "starting_structure": "a guess, made by putting other elements into another crystal's structure, and relaxing or resizing it with learned potentials"}, "values": {"mean_charges_e": {"Sc": 1.38, "Ge": -2.18, "Si": -2.26}, "charges_of_unlike_sites_e": {"Sc1": 1.33, "Sc2": 1.35, "Sc3": 1.44}, "mean_basin_volumes_Å3": {"Sc": 13.0, "Ge": 30.5, "Si": 30.6}, "electrons_outside_the_atoms_per_formula_unit": 0.46}, "ground_state": {"method": "r²SCAN", "program": "our DFT code", "energy_above_hull_meV_per_atom": 0, "magnetic_order": "none"}, "notes_on_the_results": {"notes": ["The density has maxima away from the nuclei, whose 0.46 electrons per formula unit belong to no atom."]}, "run_times": {"this_property": ["Our DFT code, r²SCAN single point with Bader charges (16 atoms, 441 k-points): 20 s on 16 vCPUs (AMD EPYC)."]}}